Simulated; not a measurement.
{"material": "R3m MoS₂(0001) on I4₁/a SrWO₄(101)", "family": "junctions of semiconductors and insulators", "design": {"substrate": "SrWO4", "film": "MoS2 R3m", "fit": 1}, "method": "One abrupt interface between two stoichiometric slabs in vacuum, at 0 K, with the film strained to the substrate. Each crystal was relaxed beforehand in r²SCAN+rVV10 in VASP. The learned potential PET-MAD ranked its faces and endings, and with D3 chose the arrangement, and but for a ferromagnet set the film's thinning and inner displacements and each slab's far face, which DFT holds as they are. r²SCAN+rVV10 in our DFT code (PAW, 480 eV, dipole correction) relaxed up to 6 Å on each side of the interface, and the same atoms of each slab alone, for up to three pairs of endings. The values are those of the pair with the highest work of separation less what its two cuts cost in the potential. Band edges are those of the unstrained bulk crystals in HSE06, plus any spin–orbit shift from r²SCAN in VASP, lined up by the atoms' potentials in each slab's middle, and followed to the interface along any field there.", "check_against_measurements": {"summary": "The valence offsets were compared with published measurements on 103 pairs, whatever face was measured, and the conduction offsets on 40, many of them derived from measured gaps. They were 0.91 and 0.93 eV off (root mean square). Half of the valence offsets were within 0.38 eV, but 19 missed by over 1 eV, and the worst by 3.9 eV. Sorted afterwards, those with a face that is said to be made neutral by a partly filled plane, or with a warning of a field, did no better than predicting no change, and those with a gap of over 6 eV were about 1.2 eV off. The work and the dipole are unchecked. About a fifth of the library was added after this comparison: most of its magnets, ordered alloys and semimetals, every crystal of over 24 atoms, and those with Pr, Nd or a noble gas.", "properties": {"valence offset": {"bar": "missed, with a mean error in a change of 0.92 eV, against a bar of 0.35 and 1.76 for predicting no change", "least_change_taken_as_resolved": "0.95 eV"}, "conduction offset": {"bar": "missed, with a mean error in a change of 0.70 eV, against a bar of 0.35 and 1.42 for predicting no change", "least_change_taken_as_resolved": "0.95 eV"}}}, "known_limit": "Our DFT code often warns that a k-mesh, which is shifted off Γ, lacks the crystal's symmetry. For 107 bulk crystals with that warning, the HSE06 gaps were within 0.1 eV of VASP's. Its effect on the slabs is untested.", "warnings": ["Nothing tests whether the two crystals would react, or whether this interface could be grown. Other faces, endings or oxygen contents can give very different values."], "substrate": {"formula": "SrWO4", "space_group": "I4_1/a", "lattice_lengths_A": [5.406, 5.406, 11.843], "face": "(101)", "cells_in_the_ending": 1, "outer_planes_before_relaxing": "SrO, O at 0.5 Å, O at 0.9 Å, WO at 1.4 Å", "hse06_gap_eV": 5.95, "spin_orbit_coupling_included": true, "bare_ionisation_energy_eV": 6.68, "bare_electron_affinity_eV": 0.73}, "film": {"formula": "MoS2", "space_group": "R3m", "lattice_lengths_A": [3.178, 3.178, 18.608], "face": "(0001)", "cells_in_the_ending": 1, "outer_planes_before_relaxing": "S, Mo at 1.6 Å", "hse06_gap_eV": 1.41, "spin_orbit_coupling_included": true, "bare_ionisation_energy_eV": 5.75, "bare_electron_affinity_eV": 4.34}, "fit": "8 cells of MoS₂(0001) on 2 of SrWO₄(101), with [10-10] along [010], in 70.4 Å² and 192 atoms; the film is strained by +2.4% and −1.8% in the plane and +0.3% along its normal", "values": {"valence_offset_eV": 1.2, "conduction_offset_eV": -3.34, "work_of_separation_J_per_m2": 0.32, "shortest_distance_across_A": 2.84, "interface_dipole_eV": 0.27, "alignment": "straddling (type I), with the lower conduction edge in MoS₂ and the higher valence edge in MoS₂"}, "standard_errors": {}, "definitions": {"valence_offset_eV": "The film's valence edge less the substrate's.", "conduction_offset_eV": "The film's conduction edge less the substrate's.", "work_of_separation_J_per_m2": "The energy to part the interface into two relaxed slabs, with the film still strained.", "shortest_distance_across_A": "The shortest distance between an atom of the substrate and one of the film.", "interface_dipole_eV": "How far joining raises the film's levels against the substrate's, from where a common vacuum level puts them."}, "search": ["the learned potential PET-MAD, with D3's dispersion, relaxed 32 placings, and has a work of separation of 0.44 J/m² for this one", "SrWO₄ ends, before relaxing and in one cell of its face, in SrO, O at 0.5 Å, O at 0.9 Å, WO at 1.4 Å", "MoS₂ ends, before relaxing and in one cell of its face, in S, Mo at 1.6 Å"], "other_endings": [], "bonding": "shortest distance across 2.84 Å (S–O, the film's atom first); contacts within 1.17 times their covalent radii and 0.7 Å of both atoms' shortest: S–Sr 4.3 per nm² at 3.22–3.44 Å", "structure": {"cell_A": [[5.406, 0.0, 0.0], [0.0, 13.018, 0.0], [0.0, 0.0, 56.0]], "symbols": "Sr O O O W O O W O O O Sr Sr O O O W O O W O O O Sr Sr O O O W O O W O O O Sr Sr O O O W O O W O O O Sr Sr O O O W O O W O O O Sr Sr O O O W O O W O O O Sr Sr O O O W O O W O O O Sr Sr O O O W O O W O O O Sr S Mo S S Mo S S Mo S S Mo S S Mo S S Mo S S Mo S S Mo S S Mo S S Mo S S Mo S S Mo S S Mo S S Mo S S Mo S S Mo S S Mo S S Mo S S Mo S S Mo S S Mo S S Mo S S Mo S S Mo S S Mo S S Mo S S Mo S S Mo S S Mo S S Mo S S Mo S S Mo S", "substrate_atoms": 96, "positions_from_the_learned_potential_A": [[2.77, 1.38, 6.88], [1.64, 5.99, 6.59], [3.36, 3.72, 6.99], [0.71, 2.72, 7.51], [2.7, 5.18, 7.75], [4.09, 6.29, 8.07], [4.14, 1.23, 8.87], [0.01, 2.46, 9.11], [1.88, 4.8, 9.31], [4.62, 3.89, 9.84], [1.32, 1.89, 10.19], [5.4, 6.25, 10.31], [2.7, 3.59, 11.54], [4.13, 1.47, 11.66], [3.48, 5.98, 12.03], [0.78, 5.08, 12.43], [0.0, 0.9, 12.77], [1.27, 2.12, 13.07], [4.13, 3.49, 13.71], [0.0, 4.71, 14.0], [4.63, 0.53, 14.34], [4.63, 6.14, 14.75], [1.27, 4.14, 15.12], [2.7, 2.02, 15.23], [2.7, 5.83, 16.46], [4.13, 3.72, 16.57], [0.78, 1.71, 16.94], [3.48, 0.82, 17.35], [0.0, 3.14, 17.69], [1.27, 4.36, 17.99], [4.13, 5.74, 18.62], [2.7, 0.45, 18.92], [4.63, 2.77, 19.26], [1.93, 1.88, 19.67], [1.28, 6.38, 20.01], [2.71, 4.26, 20.2], [0.0, 1.59, 21.41], [4.11, 5.96, 21.5], [0.77, 3.94, 21.86], [3.5, 3.03, 22.34], [5.39, 5.37, 22.61], [3.98, 0.1, 22.88], [1.31, 1.54, 23.63], [2.67, 2.69, 23.91], [4.65, 5.11, 24.18], [1.99, 4.15, 24.63], [3.77, 1.95, 25.08], [5.34, 13.01, 24.95], [0.06, 7.89, 6.88], [4.34, 12.5, 6.59], [0.66, 10.23, 6.99], [3.41, 9.23, 7.51], [5.41, 11.69, 7.75], [1.38, 12.8, 8.07], [1.44, 7.74, 8.87], [2.71, 8.97, 9.11], [4.58, 11.31, 9.31], [1.92, 10.4, 9.84], [4.02, 8.4, 10.19], [2.7, 12.76, 10.31], [5.41, 10.1, 11.54], [1.43, 7.98, 11.66], [0.78, 12.49, 12.03], [3.48, 11.59, 12.43], [2.7, 7.41, 12.77], [3.98, 8.63, 13.07], [1.43, 10.0, 13.71], [2.7, 11.22, 14.0], [1.93, 7.03, 14.34], [1.93, 12.65, 14.75], [3.98, 10.64, 15.12], [0.0, 8.53, 15.23], [5.41, 12.34, 16.46], [1.43, 10.23, 16.57], [3.48, 8.22, 16.94], [0.78, 7.33, 17.35], [2.7, 9.65, 17.69], [3.98, 10.87, 17.99], [1.43, 12.24, 18.62], [0.0, 6.96, 18.92], [1.93, 9.28, 19.26], [4.63, 8.38, 19.67], [3.98, 12.9, 20.02], [0.0, 10.77, 20.2], [2.7, 8.1, 21.4], [1.42, 12.48, 21.5], [3.49, 10.47, 21.88], [0.79, 9.55, 22.3], [2.7, 11.9, 22.62], [1.27, 6.59, 22.84], [4.01, 8.06, 23.61], [5.38, 9.21, 23.87], [1.95, 11.63, 24.19], [4.73, 10.67, 24.64], [1.1, 8.43, 24.99], [2.63, 6.48, 24.9], [1.03, 11.89, 49.41], [4.62, 11.89, 47.86], [1.03, 11.89, 46.31], [1.87, 10.26, 43.28], [0.05, 10.26, 41.73], [1.87, 10.26, 40.18], [0.07, 10.26, 37.06], [0.96, 11.89, 35.51], [0.07, 10.26, 33.95], [0.94, 11.9, 30.94], [4.52, 11.88, 29.4], [0.94, 11.87, 27.85], [1.03, 2.13, 49.41], [4.62, 2.13, 47.86], [1.03, 2.13, 46.31], [1.87, 0.5, 43.28], [0.05, 0.5, 41.73], [1.87, 0.5, 40.18], [0.07, 0.5, 37.06], [0.96, 2.13, 35.51], [0.07, 0.5, 33.95], [0.94, 2.13, 30.91], [4.53, 2.13, 29.35], [0.95, 2.12, 27.8], [3.73, 0.5, 49.41], [1.92, 0.5, 47.86], [3.73, 0.5, 46.31], [4.57, 11.89, 43.28], [2.76, 11.89, 41.73], [4.57, 11.89, 40.18], [2.77, 11.89, 37.06], [3.66, 0.5, 35.51], [2.77, 11.89, 33.95], [3.64, 0.51, 30.92], [1.83, 0.5, 29.37], [3.65, 0.47, 27.83], [1.03, 5.38, 49.41], [4.62, 5.38, 47.86], [1.03, 5.38, 46.31], [1.87, 3.75, 43.28], [0.05, 3.75, 41.73], [1.87, 3.75, 40.18], [0.07, 3.75, 37.06], [0.96, 5.38, 35.51], [0.07, 3.75, 33.95], [0.94, 5.36, 30.92], [4.54, 5.37, 29.37], [0.94, 5.39, 27.82], [3.73, 3.75, 49.41], [1.92, 3.75, 47.86], [3.73, 3.76, 46.31], [4.57, 2.12, 43.28], [2.76, 2.13, 41.73], [4.57, 2.13, 40.18], [2.77, 2.12, 37.06], [3.66, 3.75, 35.51], [2.77, 2.13, 33.95], [3.64, 3.75, 30.91], [1.84, 3.75, 29.35], [3.65, 3.76, 27.8], [1.03, 8.64, 49.41], [4.62, 8.64, 47.86], [1.03, 8.64, 46.31], [1.87, 7.01, 43.28], [0.05, 7.01, 41.73], [1.87, 7.01, 40.18], [0.07, 7.01, 37.06], [0.96, 8.63, 35.51], [0.07, 7.01, 33.95], [0.94, 8.63, 30.97], [4.53, 8.64, 29.41], [0.94, 8.64, 27.87], [3.73, 7.01, 49.41], [1.92, 7.01, 47.86], [3.73, 7.01, 46.31], [4.57, 5.38, 43.28], [2.76, 5.38, 41.73], [4.57, 5.38, 40.18], [2.77, 5.38, 37.06], [3.66, 7.01, 35.51], [2.77, 5.38, 33.95], [3.65, 6.99, 30.94], [1.82, 7.01, 29.4], [3.65, 7.02, 27.86], [3.73, 10.26, 49.41], [1.92, 10.26, 47.86], [3.73, 10.27, 46.31], [4.57, 8.63, 43.28], [2.76, 8.63, 41.73], [4.57, 8.64, 40.18], [2.77, 8.63, 37.06], [3.66, 10.26, 35.51], [2.77, 8.64, 33.95], [3.64, 10.26, 30.97], [1.83, 10.25, 29.41], [3.64, 10.25, 27.85]], "relaxed_positions_A": [[2.77, 1.38, 6.88], [1.64, 5.99, 6.59], [3.36, 3.72, 6.99], [0.71, 2.72, 7.51], [2.7, 5.18, 7.75], [4.09, 6.29, 8.07], [4.14, 1.23, 8.87], [0.01, 2.46, 9.11], [1.88, 4.8, 9.31], [4.62, 3.89, 9.84], [1.32, 1.89, 10.19], [5.4, 6.25, 10.31], [2.7, 3.59, 11.54], [4.13, 1.47, 11.66], [3.48, 5.98, 12.03], [0.78, 5.08, 12.43], [0.0, 0.9, 12.77], [1.27, 2.12, 13.07], [4.13, 3.49, 13.71], [0.0, 4.71, 14.0], [4.63, 0.53, 14.34], [4.63, 6.14, 14.75], [1.27, 4.14, 15.12], [2.7, 2.02, 15.23], [2.7, 5.83, 16.46], [4.13, 3.72, 16.57], [0.78, 1.71, 16.94], [3.48, 0.82, 17.35], [0.0, 3.14, 17.69], [1.27, 4.36, 17.99], [4.13, 5.74, 18.62], [2.7, 0.45, 18.92], [4.63, 2.77, 19.26], [1.93, 1.88, 19.67], [1.26, 6.37, 20.03], [2.7, 4.25, 20.17], [0.0, 1.59, 21.37], [4.09, 5.95, 21.52], [0.79, 3.94, 21.88], [3.53, 3.06, 22.38], [5.4, 5.37, 22.6], [3.97, 0.13, 22.86], [1.34, 1.54, 23.63], [2.71, 2.67, 23.93], [4.7, 5.12, 24.2], [2.03, 4.12, 24.7], [3.8, 1.92, 25.1], [5.36, 12.98, 24.85], [0.06, 7.89, 6.88], [4.34, 12.5, 6.59], [0.66, 10.23, 6.99], [3.41, 9.23, 7.51], [5.41, 11.69, 7.75], [1.38, 12.8, 8.07], [1.44, 7.74, 8.87], [2.71, 8.97, 9.11], [4.58, 11.31, 9.31], [1.92, 10.4, 9.84], [4.02, 8.4, 10.19], [2.7, 12.76, 10.31], [5.41, 10.1, 11.54], [1.43, 7.98, 11.66], [0.78, 12.49, 12.03], [3.48, 11.59, 12.43], [2.7, 7.41, 12.77], [3.98, 8.63, 13.07], [1.43, 10.0, 13.71], [2.7, 11.22, 14.0], [1.93, 7.03, 14.34], [1.93, 12.65, 14.75], [3.98, 10.64, 15.12], [0.0, 8.53, 15.23], [5.41, 12.34, 16.46], [1.43, 10.23, 16.57], [3.48, 8.22, 16.94], [0.78, 7.33, 17.35], [2.7, 9.65, 17.69], [3.98, 10.87, 17.99], [1.43, 12.24, 18.62], [0.0, 6.96, 18.92], [1.93, 9.28, 19.26], [4.63, 8.38, 19.67], [3.96, 12.88, 20.04], [0.0, 10.77, 20.17], [2.7, 8.11, 21.36], [1.4, 12.47, 21.52], [3.5, 10.47, 21.89], [0.82, 9.57, 22.34], [2.7, 11.9, 22.61], [1.26, 6.61, 22.82], [4.03, 8.07, 23.6], [5.4, 9.19, 23.89], [2.0, 11.63, 24.2], [4.77, 10.63, 24.7], [1.1, 8.39, 25.02], [2.65, 6.45, 24.81], [1.07, 11.89, 49.44], [4.66, 11.89, 47.89], [1.07, 11.89, 46.34], [1.91, 10.26, 43.31], [0.09, 10.26, 41.76], [1.91, 10.26, 40.21], [0.11, 10.26, 37.09], [1.0, 11.89, 35.54], [0.11, 10.26, 33.98], [0.94, 11.91, 30.92], [4.53, 11.88, 29.37], [0.94, 11.87, 27.82], [1.07, 2.13, 49.44], [4.66, 2.13, 47.89], [1.07, 2.13, 46.34], [1.91, 0.5, 43.31], [0.09, 0.5, 41.76], [1.91, 0.5, 40.21], [0.11, 0.5, 37.09], [1.0, 2.12, 35.54], [0.11, 0.5, 33.98], [0.94, 2.14, 30.87], [4.53, 2.13, 29.32], [0.94, 2.12, 27.76], [3.77, 0.5, 49.44], [1.95, 0.5, 47.89], [3.77, 0.5, 46.34], [4.61, 11.89, 43.31], [2.8, 11.89, 41.76], [4.61, 11.89, 40.21], [2.81, 11.89, 37.09], [3.7, 0.5, 35.54], [2.81, 11.89, 33.98], [3.64, 0.52, 30.89], [1.83, 0.5, 29.34], [3.65, 0.47, 27.8], [1.07, 5.38, 49.44], [4.66, 5.38, 47.89], [1.07, 5.38, 46.34], [1.91, 3.75, 43.31], [0.09, 3.75, 41.76], [1.91, 3.75, 40.21], [0.11, 3.75, 37.09], [1.0, 5.38, 35.54], [0.11, 3.75, 33.98], [0.94, 5.36, 30.88], [4.53, 5.37, 29.33], [0.94, 5.4, 27.78], [3.77, 3.75, 49.44], [1.95, 3.75, 47.89], [3.77, 3.76, 46.34], [4.61, 2.12, 43.31], [2.8, 2.12, 41.76], [4.61, 2.13, 40.21], [2.81, 2.12, 37.09], [3.7, 3.75, 35.54], [2.81, 2.13, 33.98], [3.64, 3.75, 30.87], [1.83, 3.75, 29.31], [3.65, 3.75, 27.76], [1.07, 8.64, 49.44], [4.66, 8.63, 47.89], [1.07, 8.64, 46.34], [1.91, 7.01, 43.31], [0.09, 7.01, 41.76], [1.91, 7.01, 40.21], [0.11, 7.01, 37.09], [1.0, 8.63, 35.54], [0.11, 7.01, 33.98], [0.94, 8.63, 30.94], [4.53, 8.65, 29.39], [0.93, 8.66, 27.84], [3.77, 7.01, 49.44], [1.95, 7.01, 47.89], [3.77, 7.01, 46.34], [4.61, 5.38, 43.31], [2.8, 5.38, 41.76], [4.61, 5.38, 40.21], [2.81, 5.38, 37.09], [3.7, 7.01, 35.54], [2.81, 5.38, 33.98], [3.64, 6.99, 30.91], [1.82, 7.01, 29.37], [3.65, 7.03, 27.82], [3.77, 10.26, 49.44], [1.95, 10.26, 47.89], [3.77, 10.27, 46.34], [4.61, 8.63, 43.31], [2.8, 8.63, 41.76], [4.61, 8.63, 40.21], [2.81, 8.63, 37.09], [3.7, 10.26, 35.54], [2.81, 8.63, 33.98], [3.65, 10.27, 30.94], [1.83, 10.26, 29.39], [3.64, 10.26, 27.82]], "largest_force_eV_per_A": 0.078}, "run_times": ["structure search with the learned potential PET-MAD and D3 (192 atoms): 347 s on 16 vCPUs (AMD EPYC).", "r²SCAN+rVV10 potentials and edges of a bulk crystal in our DFT code, 2 runs (3 to 12 atoms): 6 to 9 s each on 16 vCPUs (AMD EPYC).", "HSE06 band edges of a bulk crystal in our DFT code, 2 runs (3 to 12 atoms): 15 to 17 s each on 16 vCPUs (AMD EPYC, Intel Xeon).", "r²SCAN+rVV10 relaxation of a slab in our DFT code, 3 runs (96 to 192 atoms): 71 to 2,507 s each on 16 vCPUs (AMD EPYC, Intel Xeon).", "r²SCAN+rVV10 single point of a slab in our DFT code, 3 runs (96 to 192 atoms): 40 to 217 s each on 16 vCPUs (AMD EPYC, Intel Xeon)."]}